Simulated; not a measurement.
{"material": "amorphous Ge₂₈As₂₁S₅₁", "family": "chalcogenide glasses", "design": {"Ge": 28, "As": 21, "Sb": 0, "Si": 0, "Ga": 0, "chalcogens": {"S": 100}}, "nominal_atomic_percent": {"Ge": 28, "As": 21, "S": 51.0}, "method": "One small cell of this glass, which a learned potential quenched from the melt. r²SCAN-D3 in the DFT code relaxed the atoms without spin, in a cell whose volume the potential had set, and HSE06 was run on the result. A gap lies between a cell's highest filled and lowest empty levels at Γ. The gap without tail states leaves about four orbitals per hundred atoms out of each band. The formation energy is from the elements' crystals, with no correction. The quench is many orders of magnitude faster than any real melt's, and the glass has no hydrogen or pores, so a deposited film may be denser or lighter. This composition may crystallise or unmix when it is really melted. In tests r²SCAN-D3 lowered the potential's resting cells by 20 to 75 meV/atom, so the potential's structures are approximate.", "check_against_measurements": "None of these values has been checked against measurements.", "atoms_in_the_cell": {"As": 18, "Ge": 23, "S": 42}, "shows_crystalline_order": false, "formation_energy_ev_per_atom": -0.154, "r2scan_gap_ev": 0.665, "r2scan_gap_without_tail_states_ev": 1.814, "hse06_gap_ev": 1.031, "hse06_gap_without_tail_states_ev": 2.346, "relaxation": {"converged": true, "steps": 15, "energy_change_ev": -1.732, "largest_force_left_ev_per_angstrom": 0.044}, "structure_from_the_learned_potential": {"cubic_cell_side_angstrom": 13.058, "positions_angstrom": {"As": [[12.448, 4.649, 5.141], [6.701, 4.98, 5.712], [10.638, 1.474, 8.853], [3.436, 6.403, 8.483], [1.635, 7.767, 9.706], [6.852, 0.723, 9.443], [4.267, 3.827, 3.388], [4.68, 3.452, 5.747], [6.985, 5.454, 12.223], [9.764, 12.492, 3.791], [2.152, 5.859, 6.403], [11.238, 9.947, 3.025], [12.658, 7.869, 2.421], [3.663, 6.378, 4.427], [0.112, 10.912, 4.296], [4.435, 5.552, 12.025], [8.666, 0.397, 7.716], [3.365, 8.99, 11.077]], "Ge": [[9.637, 12.492, 11.467], [5.704, 8.994, 0.399], [9.16, 10.088, 7.312], [6.061, 1.397, 5.438], [6.617, 4.56, 3.27], [3.783, 12.105, 5.317], [1.106, 12.193, 7.615], [0.384, 1.214, 4.991], [10.709, 5.632, 9.695], [2.177, 12.17, 10.253], [11.93, 11.309, 0.642], [9.547, 2.545, 10.812], [8.462, 7.533, 9.615], [0.95, 8.559, 4.337], [9.885, 8.648, 4.697], [0.996, 4.576, 10.07], [11.419, 5.979, 3.316], [6.169, 13.0, 3.307], [6.641, 6.264, 1.49], [2.416, 2.147, 12.169], [3.03, 13.0, 1.791], [1.868, 10.613, 12.296], [10.121, 2.915, 3.15]], "S": [[4.424, 6.871, 0.903], [11.185, 12.559, 9.824], [5.148, 11.065, 3.929], [7.074, 7.579, 11.444], [10.588, 3.357, 5.317], [12.455, 4.903, 8.502], [7.908, 2.785, 2.668], [1.051, 6.376, 11.39], [7.358, 2.714, 10.401], [7.515, 12.154, 10.864], [10.47, 4.449, 11.565], [0.515, 2.688, 11.122], [5.05, 13.052, 6.87], [2.558, 10.748, 6.515], [0.849, 3.359, 4.044], [5.597, 6.948, 5.433], [3.901, 10.653, 9.692], [3.12, 8.532, 3.858], [8.743, 5.547, 8.608], [8.13, 9.891, 5.172], [12.969, 9.593, 12.502], [0.761, 7.628, 6.354], [3.048, 4.288, 9.205], [1.404, 1.096, 0.826], [2.689, 10.833, 1.367], [11.077, 0.897, 2.663], [3.709, 3.729, 0.097], [7.397, 8.989, 8.395], [11.023, 4.412, 1.757], [5.111, 0.592, 1.376], [7.27, 8.361, 1.946], [8.004, 2.077, 6.397], [8.111, 12.304, 2.328], [9.338, 6.647, 3.859], [12.271, 11.457, 6.291], [10.68, 8.356, 6.733], [3.652, 0.75, 10.982], [2.682, 0.536, 4.005], [9.836, 1.308, 12.629], [9.889, 10.743, 12.756], [1.411, 1.32, 7.092], [10.61, 7.814, 10.222]]}}, "structure_relaxed_by_dft": {"cubic_cell_side_angstrom": 13.058, "positions_angstrom": {"As": [[12.138, 4.733, 5.287], [7.141, 5.298, 5.491], [10.495, 0.938, 8.787], [3.353, 6.383, 8.572], [1.54, 7.861, 9.662], [6.732, 0.2, 9.601], [4.286, 4.321, 3.528], [5.176, 3.729, 5.766], [6.791, 5.075, 11.89], [9.824, 12.625, 3.933], [2.15, 5.834, 6.45], [11.411, 10.116, 3.211], [12.789, 7.849, 2.416], [3.898, 6.499, 4.719], [0.277, 10.908, 4.61], [4.293, 5.427, 11.964], [8.441, 0.004, 7.771], [3.307, 9.007, 11.065]], "Ge": [[9.56, 12.172, 11.686], [5.968, 8.841, 12.684], [9.404, 10.07, 7.479], [6.262, 1.539, 5.421], [6.718, 4.79, 3.118], [3.856, 12.266, 5.31], [1.288, 12.225, 7.645], [0.231, 1.212, 4.948], [10.514, 5.471, 9.762], [2.33, 12.108, 10.164], [11.894, 11.457, 0.965], [9.405, 2.189, 10.695], [8.347, 7.388, 9.412], [0.993, 8.514, 4.345], [9.881, 8.833, 4.754], [0.815, 4.65, 10.247], [11.386, 6.127, 3.358], [6.356, 0.048, 3.332], [6.792, 6.204, 1.086], [2.325, 2.192, 12.122], [3.212, 0.003, 1.792], [1.902, 10.686, 12.262], [9.987, 3.073, 3.08]], "S": [[4.585, 6.918, 0.687], [11.091, 12.206, 10.009], [5.221, 11.236, 3.94], [6.568, 7.066, 10.852], [10.217, 3.571, 5.257], [12.363, 4.923, 8.629], [7.757, 2.865, 2.59], [0.985, 6.544, 11.416], [7.166, 2.231, 10.413], [7.488, 11.685, 11.053], [10.197, 4.149, 11.499], [0.303, 2.917, 11.505], [4.938, 0.384, 6.811], [2.756, 10.831, 6.521], [0.586, 3.453, 4.203], [5.872, 7.159, 5.561], [4.06, 10.661, 9.754], [3.208, 8.321, 3.713], [8.731, 5.4, 8.441], [8.346, 10.274, 5.328], [12.969, 9.909, 12.596], [0.925, 7.677, 6.412], [2.81, 4.31, 9.285], [1.508, 1.004, 0.767], [3.129, 10.92, 1.133], [10.965, 1.142, 2.649], [3.588, 3.681, 0.181], [7.417, 8.909, 8.248], [10.841, 4.646, 1.754], [5.208, 0.936, 1.559], [7.654, 8.213, 1.06], [7.941, 2.001, 6.823], [8.185, 12.291, 2.404], [9.301, 6.985, 3.663], [12.545, 11.086, 6.77], [10.735, 8.222, 6.663], [3.423, 1.044, 10.555], [2.646, 0.595, 3.944], [9.77, 1.12, 12.602], [9.897, 10.606, 0.103], [1.367, 1.299, 7.041], [10.324, 7.595, 10.446]]}}, "run_times": ["a learned potential's quench at 0.5 K/ps in LAMMPS, 4 melts to a run, 4 runs (400 atoms): 6,341 to 6,609 s each on 4 vCPUs (AMD EPYC).", "a learned potential's quench of 6 small cells in LAMMPS (78 atoms): 265 s on 4 vCPUs (AMD EPYC).", "r²SCAN-D3 relaxation, 6 runs (78 to 83 atoms): 55 to 369 s each on 16 vCPUs (AMD EPYC, Intel Xeon).", "r²SCAN-D3 single point, 6 runs (78 to 83 atoms): 7 to 55 s each on 16 vCPUs (AMD EPYC, Intel Xeon).", "HSE06 single point, 6 runs (78 to 83 atoms): 19 to 87 s each on 16 vCPUs (AMD EPYC, Intel Xeon)."]}